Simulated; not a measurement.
{"series": "Core-level shifts of the host's atoms around a guest on a site of Y next to Ge on a site of Y in bixbyite Y₂O₃", "what_changes": "the guest and the charge, and with them at times the shape or the kind of site", "about": "These values are gathered from the members' own records, and the series may have further members that aren't given here. A pair of members is compared in the methods that have both. The methods disagree on it if two put it in opposite orders, each by more than any stated margin, and it's otherwise too close to tell if one is within that margin. Signs are counted likewise. A percentage is null where the mean size is within the margin. Agreement between methods doesn't show that they're right.", "quantities": [{"quantity": "the O 1s shift of any O that is bonded to H, or else of the defect's own O, or else of the one whose bonds it changes most, or if our count of bonds finds none, of the one within 5.5 Å that has the largest initial-state shift, against its own site in the perfect crystal (or, if it's on none, the mean of the sites), in eV", "methods_and_checks": ["Each is a ΔSCF shift in VASP, with a whole core hole, on r²SCAN's structure in a cell of 160 sites, and is positive for a higher binding energy. A small v is a vacancy. This method missed its lab check: r²SCAN's shifts of hosts' atoms were a mean 56% off those measured for the same bonds at surfaces, at interfaces and in films, mostly too large at charged defects and too small at neutral ones, and its shifts of guests were 89% off. That of Si–H in silicon had the wrong sign, and no metal's line was checked."], "members": [{"member": "Al_Y–Ge_Y(+1)", "note": "The O is on or near a site of its own, 1.8 Å from the nearest part of the defect, and has 1 Ge at 1.78 Å and 2 Y at 2.37 to 2.38 Å. The site of Y that holds Al is of kind 1 of 2, which has 6 O at 2.28 Å in the perfect crystal. The site of Y that holds Ge is of kind 2 of 2, which has 6 O at 2.25 to 2.33 Å in the perfect crystal.", "r²SCAN": 0.83, "HSE06": 0.85, "PBEsol": 0.76}, {"member": "Al_Y–Ge_Y(-1)", "note": "The O is on or near a site of its own, 1.8 Å from the nearest part of the defect, and has 1 Al at 1.80 Å and 2 Y at 2.28 to 2.40 Å. The site of Y that holds Al is of kind 2 of 2, which has 6 O at 2.25 to 2.33 Å in the perfect crystal. The site of Y that holds Ge is of kind 1 of 2, which has 6 O at 2.28 Å in the perfect crystal.", "r²SCAN": -0.75, "HSE06": -0.79, "PBEsol": -0.73}, {"member": "Ca_Y–Ge_Y(0)", "note": "The O is on or near a site of its own, 1.8 Å from the nearest part of the defect, and has 1 Ge at 1.80 Å, 2 Y at 2.48 Å and 1 Ca at 2.62 Å. The site of Y that holds Ge is of kind 2 of 2, which has 6 O at 2.25 to 2.33 Å in the perfect crystal. The site of Y that holds Ca is of kind 2 of 2, which has 6 O at 2.25 to 2.33 Å in the perfect crystal. Another O's initial-state shift in r²SCAN is the other way, -0.43 eV against this one's +0.82.", "r²SCAN": 0.85, "HSE06": 0.87, "PBEsol": 0.76}, {"member": "Ge_Y–Ge_Y(+2)", "note": "The O is on or near a site of its own, 1.8 Å from the nearest part of the defect, and has 1 Ge at 1.79 Å and 2 Y at 2.40 to 2.42 Å. The site of Y that holds Ge is of kind 2 of 2, which has 6 O at 2.25 to 2.33 Å in the perfect crystal. The site of Y that holds Ge is of kind 2 of 2, which has 6 O at 2.25 to 2.33 Å in the perfect crystal.", "r²SCAN": 1.13, "HSE06": 1.16, "PBEsol": 1.04}, {"member": "Ge_Y–Ge_Y(-2)", "note": "The O is on or near a site of its own, 1.9 Å from the nearest part of the defect, and has 1 Ge at 1.86 Å and 2 Y at 2.18 to 2.44 Å. The site of Y that holds Ge is of kind 2 of 2, which has 6 O at 2.25 to 2.33 Å in the perfect crystal. The site of Y that holds Ge is of kind 1 of 2, which has 6 O at 2.28 Å in the perfect crystal.", "r²SCAN": -0.89, "HSE06": -0.93, "PBEsol": -0.88}, {"member": "Ge_Y–Ge_Y(0)", "note": "The O is on or near a site of its own, 1.8 Å from the nearest part of the defect, and has 1 Ge at 1.77 Å and 2 Y at 2.38 to 2.47 Å. The site of Y that holds Ge is of kind 2 of 2, which has 6 O at 2.25 to 2.33 Å in the perfect crystal. The site of Y that holds Ge is of kind 1 of 2, which has 6 O at 2.28 Å in the perfect crystal. Another O's initial-state shift in r²SCAN is the other way, -0.74 eV against this one's +0.49.", "r²SCAN": 0.47, "HSE06": 0.49, "PBEsol": 0.44}], "agreement": {"margin": 0.1, "all methods": {"on_each_member's_sign": {"agree": 6, "disagree": 0}, "on_each_pair's_order": {"agree": 14, "disagree": 0, "too_close_to_tell": 1}}, "HSE06 against r²SCAN": {"on_each_member's_sign": {"agree": 6, "disagree": 0}, "on_each_pair's_order": {"agree": 14, "disagree": 0, "too_close_to_tell": 1}, "mean_difference": 0.00167, "mean_absolute_difference_as_percent_of_the_mean_size": 3.5, "mean_absolute_difference_in_changes_between_members_as_percent_of_their_mean_size": 3.5}, "PBEsol against r²SCAN": {"on_each_member's_sign": {"agree": 6, "disagree": 0}, "on_each_pair's_order": {"agree": 14, "disagree": 0, "too_close_to_tell": 1}, "mean_difference": -0.0417, "mean_absolute_difference_as_percent_of_the_mean_size": 6.3, "mean_absolute_difference_in_changes_between_members_as_percent_of_their_mean_size": 5.8}}}]}